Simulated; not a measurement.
{"film": "amorphous Ga–Zn oxide (Ga:Zn = 2:1)", "defect": "an added H₂ molecule", "series": "H₂ molecules in amorphous Ga–Zn oxide (Ga:Zn = 2:1), from site to site", "method": "Plane-wave PAW DFT in our DFT code, at the one k-point (¼, ¼, ¼) and at the film's own fixed lattice. r²SCAN found the structures, with the middle of a smooth cutoff at 330 eV in the searches and then at 540 eV. HSE06, DD-PBE0 and HISS are single points at those structures, at 510 eV. DD-PBE0 has 1/ε∞ = 0.313 of exact exchange, by the film's calculated ε∞, and HISS is a double range-separated hybrid. An even number of electrons was relaxed without spin, and then tested for a lower magnetic state in r²SCAN, but in the hybrids only at saddles with a narrow gap. \"HSE06, relaxed\" is no single point, but has each structure converged again in HSE06. At each charge DFT relaxed starting structures about the site, and for a full shell that stayed there a learned potential proposed more. The lowest form at the site was taken, which needn't be the lowest in the cell. Where hops were searched, it then settled, step by step, into any lower minimum that it reaches with its electrons kept, either over less than 0.2 eV or, if that minimum is no hop away, by a way no higher than its lowest hop. Values are for the settled form unless they say otherwise. Only intact H₂ was searched, and a split pair may lie lower. Its turning is treated as a harmonic vibration, which is crude in a wide void. A hop moves an O or H by over 1.5 Å to another site, or changes what an H is bonded to. It keeps any trapped electrons at every minimum and saddle on its way, and in r²SCAN has a barrier back of at least 0.15 eV. Its barrier is r²SCAN's highest saddle over the start, with no zero-point energy or correction for images. Where it has several, those within 0.1 eV of that one were tested too, and some lower ones, as where its prefactor is large. Its rate adds the waiting time over any of them that lengthens the wait by a quarter or more in some method. An untested one may still be the slowest. A rate is along that one way, and counts no time in any minimum but the start. A hop's end may fall further. A single hop may be undone, so these aren't the activation energies of diffusion. Climbing-image nudged elastic bands (NEBs) ran towards the likeliest neighbouring minima. A saddle was sought at each hump, and any that converged was relaxed down both sides, until saddles, or NEBs with no hump, joined the two ends, or a few rounds had run. The lowest hops found are given, with each sort of end in turn. Rates are from harmonic transition-state theory with quantum modes and no thermal expansion, times Skodje and Truhlar's tunnelling factor for a parabolic barrier. A prefactor is one saddle's rate divided by exp(−barrier/kT), so it includes the zero-point energy, which the barrier leaves out. Every method's rate has r²SCAN's prefactor, in which any other mode within 15 cm⁻¹ of zero counts as 15. The modes are the whole cell's, at the lower cutoff. Structures and charges are r²SCAN's. In, Ga and Zn count as bonded to O within 2.65, 2.35 and 2.5 Å, and to H within 2.45, 2.2 and 2.25. A bond to O is broken or made if it passes that by 0.15 Å on both sides. Coordinates are in Å from the O, the vacant site, the H or the middle of two H.", "film's_making": "The film is modelled by 8 cubic, periodic and stoichiometric cells of 168 atoms, with no surface and no hydrogen of their own. A learned potential cooled each from a melt, at 10 K/ps from 1,900 to 700 K, at no pressure. r²SCAN relaxed the cells to zero pressure, though a cube keeps a shear stress of about 1 GPa, and aged them: it put a vacancy (neutral, and +2) or a proton at each O, or a hydride beside each metal atom, relaxed, undid that and relaxed again, and kept any form that was over 0.04 eV lower with no O–O or metal–metal bond. A wider search can still find lower ones. A sputtered or ALD film isn't made so, and its structure may differ.", "known_errors": "At 34 sites r²SCAN's search was repeated with twice the effort and another seed. Of their 50 lowest barriers, 37 stayed within 0.05 eV. The rest moved by a median of 24%, and three several-fold, mostly as the defect began in another form. At the full cutoff and with opposite finite differences, 12 hops' r²SCAN prefactors moved by 0.08 of a decade (root mean square; 20%), but the harmonic approximation itself wasn't tested. Converged again in cells eight times as large, in r²SCAN at the lower cutoff, 61 barriers moved by 0.10 eV (root mean square; 12% of their mean), and most where the defect rearranges the film widely. Nine more had saddles whose filled level lay over r²SCAN's conduction edge or within 0.3 eV of it, and at least four of those ionised. Even with their electrons kept at the defect, the nine fell by 25% on average (17% in HSE06 at those structures), and two by over 75%. At the same structures, 31 r²SCAN barriers differed in VASP by 0.05 eV (root mean square; 6%). Against the RPA at the same structures, 36 barriers of defects with H were on average 12% lower in r²SCAN, and 7 to 8% in HSE06 and DD-PBE0, while HISS's scattered by 12%. For 24 of bare vacancies, the root mean square difference was 5% in HSE06 and DD-PBE0, 10% in r²SCAN and 14% in HISS.", "lab_check": "We found no measured barrier or rate that is known to be this defect's, so these values are unchecked. Models of films' anneals and transistors' drift that were built on like calculations have missed their tests against measurements.", "cell": {"atoms": "Ga48 Zn24 O96", "side_Å": 12.84, "film's_density_g/cm³": 5.08}, "site": "cell 6, site 140, an O that was chosen beside its cell's widest void", "charges": [{"charge": "0", "start": {"hydrogen_is": "H₂", "hydrogen": [{"nearest_O_Å": 2.676, "other_H_Å": 0.749, "Bader_charge_e": -0.05}, {"nearest_O_Å": 2.623, "other_H_Å": 0.749, "Bader_charge_e": 0.04}]}, "search": "33 relaxations at neighbouring places, 24 NEBs and 29 saddles", "hops": [{"hop": "H₂ moves to another place", "saddles_on_the_way": 1, "H_moves_Å": [4.01, 4.02], "film's_change": {"furthest_move": "O by 0.13 Å"}, "saddle": {"its_unstable_mode_moves_most": "H", "hydrogen": [{"nearest_O_Å": 2.117, "its_metals": "Zn at 2.22 Å (3 O)", "other_H_Å": 0.745, "Bader_charge_e": -0.03}, {"nearest_O_Å": 1.999, "other_H_Å": 0.745, "Bader_charge_e": 0.01}], "atoms_within_3.5_Å_of_the_moving_H_xyz": "H 0.00 0.00 0.00; H 0.52 -0.42 -0.32; O -0.61 1.86 0.39; Zn -1.21 1.92 -1.50; Ga -1.78 1.25 1.68; O 0.92 -2.27 1.30; Zn 0.72 -2.62 -0.57; Ga 0.02 -1.23 2.50; O 1.41 -1.52 -1.90; O -1.67 -0.51 2.34; O 1.04 0.28 2.72; O 0.15 1.29 -2.73; Ga 0.44 -0.48 -3.01; Ga 0.81 2.93 0.75; O -2.76 0.69 -1.37", "imaginary_wavenumber_cm⁻¹": 255}, "end": {"hydrogen_is": "H₂", "hydrogen": [{"nearest_O_Å": 2.286, "other_H_Å": 0.743, "Bader_charge_e": 0.01}, {"nearest_O_Å": 2.357, "other_H_Å": 0.743, "Bader_charge_e": -0.02}]}, "end_over_the_start_eV": {"r²SCAN": 0.2, "HSE06": 0.21, "DD-PBE0": 0.19, "HISS": 0.17, "HSE06, relaxed": 0.21}, "barrier_eV": {"r²SCAN": 0.48, "HSE06": 0.48, "DD-PBE0": 0.47, "HISS": 0.47, "HSE06, relaxed": 0.48}, "barrier's_range_across_methods": {"eV": 0.02, "percent_of_their_mean": 3}, "zero-point_change_eV": 0.02, "rates": {"100 °C": {"prefactor_THz": 1.7, "log10_of_the_rate_per_second": {"r²SCAN": 5.8, "HSE06": 5.8, "DD-PBE0": 5.8, "HISS": 5.9, "HSE06, relaxed": 5.7}, "range_in_decades": 0.2, "H's_rate_over_D's": 1.3}, "250 °C": {"prefactor_THz": 1.9, "log10_of_the_rate_per_second": {"r²SCAN": 7.7, "HSE06": 7.7, "DD-PBE0": 7.7, "HISS": 7.8, "HSE06, relaxed": 7.6}, "range_in_decades": 0.1, "H's_rate_over_D's": 1.3}, "400 °C": {"prefactor_THz": 2.0, "log10_of_the_rate_per_second": {"r²SCAN": 8.7, "HSE06": 8.7, "DD-PBE0": 8.8, "HISS": 8.8, "HSE06, relaxed": 8.7}, "range_in_decades": 0.1, "H's_rate_over_D's": 1.3}}}, {"hop": "from H₂ to one H on metal and a hydroxyl", "saddles_on_the_way": 1, "H_moves_Å": [1.78, 0.56], "film's_change": {"furthest_move": "Zn by 0.67 Å", "move_over_0.5_Å": "2 Zn", "bonds_broken": "1 Zn–O", "bonds_made": "1 Zn–O"}, "saddle": {"its_unstable_mode_moves_most": "H", "hydrogen": [{"nearest_O_Å": 1.312, "next_O_Å": 2.77, "between_those_O_Å": 2.95, "nearest_O's_metals": "Ga at 1.85 Å (4 O), Zn at 2.06 Å (4 O), Zn at 2.33 Å (4 O)", "other_H_Å": 0.966, "Bader_charge_e": 0.37}, {"nearest_O_Å": 2.274, "its_metals": "Zn at 1.78 Å (3 O)", "other_H_Å": 0.966, "Bader_charge_e": -0.38}], "atoms_within_3.5_Å_of_the_moving_H_xyz": "H 0.00 0.00 0.00; H 0.55 -0.72 0.34; O -0.72 0.92 -0.60; Ga -1.05 -0.08 -2.13; Zn 0.74 2.36 -0.78; Zn 1.97 -1.77 0.24; O 1.36 2.16 1.08; O 0.58 -0.88 -2.62; Ga 0.13 1.67 2.38; O 0.21 -0.06 3.11; O -1.69 1.72 2.06; Zn -2.56 1.99 0.35; Ga 2.31 -0.02 -2.31; O -2.25 -1.76 1.81; O 2.03 1.75 -2.06; O 3.14 -0.98 -1.04", "imaginary_wavenumber_cm⁻¹": 714}, "end": {"hydrogen_is": "one H on metal and a hydroxyl", "hydrogen": [{"nearest_O_Å": 1.0, "next_O_Å": 2.75, "between_those_O_Å": 2.95, "nearest_O's_metals": "Ga at 1.87 Å (4 O), Zn at 2.10 Å (4 O)", "other_H_Å": 1.512, "Bader_charge_e": 0.57}, {"nearest_O_Å": 2.488, "its_metals": "Zn at 1.60 Å (3 O)", "other_H_Å": 1.512, "Bader_charge_e": -0.45}]}, "end_over_the_start_eV": {"r²SCAN": 0.28, "HSE06": 0.24, "DD-PBE0": 0.26, "HISS": 0.32, "HSE06, relaxed": 0.24}, "barrier_eV": {"r²SCAN": 0.56, "HSE06": 0.58, "DD-PBE0": 0.62, "HISS": 0.69, "HSE06, relaxed": 0.58}, "barrier's_range_across_methods": {"eV": 0.14, "percent_of_their_mean": 22}, "zero-point_change_eV": -0.02, "rates": {"100 °C": {"prefactor_THz": 1.9, "log10_of_the_rate_per_second": {"r²SCAN": 4.8, "HSE06": 4.5, "DD-PBE0": 4.0, "HISS": 3.0, "HSE06, relaxed": 4.5}, "range_in_decades": 1.8, "H's_rate_over_D's": 2.6}, "250 °C": {"prefactor_THz": 0.92, "log10_of_the_rate_per_second": {"r²SCAN": 6.6, "HSE06": 6.4, "DD-PBE0": 6.0, "HISS": 5.3, "HSE06, relaxed": 6.4}, "range_in_decades": 1.3, "H's_rate_over_D's": 2.2}, "400 °C": {"prefactor_THz": 0.59, "log10_of_the_rate_per_second": {"r²SCAN": 7.6, "HSE06": 7.5, "DD-PBE0": 7.2, "HISS": 6.6, "HSE06, relaxed": 7.5}, "range_in_decades": 1.0, "H's_rate_over_D's": 2.0}}}, {"hop": "H₂ moves to another place", "saddles_on_the_way": 1, "H_moves_Å": [4.17, 3.32], "film's_change": {"furthest_move": "O by 0.28 Å"}, "saddle": {"its_unstable_mode_moves_most": "H", "hydrogen": [{"nearest_O_Å": 2.166, "other_H_Å": 0.744, "Bader_charge_e": -0.01}, {"nearest_O_Å": 2.251, "other_H_Å": 0.744, "Bader_charge_e": -0.01}], "atoms_within_3.5_Å_of_the_moving_H_xyz": "H 0.00 0.00 0.00; H 0.60 0.17 0.41; O -0.22 -0.44 -2.11; O -0.13 -1.20 2.07; O -1.98 -1.36 -0.09; Ga 1.22 0.71 -1.97; O 1.46 1.95 -0.66; Ga -0.59 -2.37 0.72; Zn -0.13 2.71 0.35; Zn -0.43 0.72 2.63; O -2.15 0.98 1.79; Ga -2.32 -0.76 -1.89; O 0.58 2.34 2.17; Ga -2.90 -0.61 1.36; O 0.82 -3.17 -0.15; O -2.50 1.13 -2.14", "imaginary_wavenumber_cm⁻¹": 259}, "end": {"hydrogen_is": "H₂", "hydrogen": [{"nearest_O_Å": 2.053, "its_metals": "Zn at 2.03 Å (4 O)", "other_H_Å": 0.753, "Bader_charge_e": 0.01}, {"nearest_O_Å": 2.306, "its_metals": "Zn at 2.07 Å (4 O)", "other_H_Å": 0.753, "Bader_charge_e": -0.02}]}, "end_over_the_start_eV": {"r²SCAN": 0.44, "HSE06": 0.43, "DD-PBE0": 0.4, "HISS": 0.36, "HSE06, relaxed": 0.43}, "barrier_eV": {"r²SCAN": 0.64, "HSE06": 0.62, "DD-PBE0": 0.6, "HISS": 0.57, "HSE06, relaxed": 0.63}, "barrier's_range_across_methods": {"eV": 0.07, "percent_of_their_mean": 11}, "zero-point_change_eV": 0.06, "rates": {"100 °C": {"prefactor_THz": 0.32, "log10_of_the_rate_per_second": {"r²SCAN": 2.9, "HSE06": 3.1, "DD-PBE0": 3.4, "HISS": 3.8, "HSE06, relaxed": 3.1}, "range_in_decades": 0.9, "H's_rate_over_D's": 1.1}, "250 °C": {"prefactor_THz": 0.43, "log10_of_the_rate_per_second": {"r²SCAN": 5.5, "HSE06": 5.7, "DD-PBE0": 5.9, "HISS": 6.1, "HSE06, relaxed": 5.6}, "range_in_decades": 0.6, "H's_rate_over_D's": 1.2}, "400 °C": {"prefactor_THz": 0.5, "log10_of_the_rate_per_second": {"r²SCAN": 6.9, "HSE06": 7.0, "DD-PBE0": 7.2, "HISS": 7.4, "HSE06, relaxed": 7.0}, "range_in_decades": 0.5, "H's_rate_over_D's": 1.3}}}]}], "note_on_the_runs": "A run of rough relaxations has up to four, with the time of all and the steps of the longest.", "run_times": ["rough r²SCAN relaxations of a search, in our DFT code, 9 runs (170 atoms): 132 to 2,396 s each on 4 vCPUs (AMD EPYC, Intel Xeon).", "rough r²SCAN bands, with their saddles and descents, in our DFT code, 24 runs (170 atoms): 719 to 6,616 s each on 4 vCPUs (AMD EPYC, Intel Xeon).", "r²SCAN saddle search and single point, in our DFT code, 3 runs (170 atoms): 298 to 401 s each on 8 vCPUs (Intel Xeon).", "single points in HSE06, DD-PBE0, HISS, with the search for lower states, in our DFT code, 6 runs (170 atoms): 40 to 59 s each on one H100.", "HSE06 saddle search and single point, in our DFT code, 3 runs (170 atoms): 24 to 31 s each on one H100.", "r²SCAN relaxation and single point, in our DFT code, 3 runs (170 atoms): 230 to 340 s each on 8 vCPUs (Intel Xeon).", "HSE06 relaxation and single point, in our DFT code, 3 runs (170 atoms): 23 to 26 s each on one H100.", "the whole cell's rough r²SCAN force constants, by finite differences, in our DFT code, 4 runs (170 atoms): 176 to 194 s each on one H100."]}